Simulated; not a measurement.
{"material": "P-3m1 La₂O₃(0001) on P2₁/m Bi₂In₄S₉(101)", "family": "junctions of semiconductors and insulators", "design": {"substrate": "Bi2In4S9", "film": "La2O3", "fit": 1}, "method": "One abrupt interface between two stoichiometric slabs in vacuum, at 0 K, with the film strained to the substrate. Indices are on the axes of each space group's standard setting. Each crystal was relaxed beforehand in r²SCAN+rVV10 in VASP. The learned potential PET-MAD ranked its faces and endings, and with D3 chose the arrangement, and but for magnetic metals and some other magnets set the film's thinning and inner displacements and each slab's far face, which DFT holds as they are. r²SCAN+rVV10 in our DFT code (PAW, 480 eV, dipole correction) relaxed up to 6 Å on each side of the interface, and the same atoms of each slab alone, for up to three pairs of endings. The values are those of the pair with the highest work of separation less the cost of its two cuts, which is the potential's less what the bare slabs gain in DFT. Band edges are those of the unstrained bulk crystals in HSE06, plus any spin–orbit shift from r²SCAN in VASP, lined up by the atoms' potentials in each slab's middle, and followed to the interface along any field there.", "check_against_measurements": {"summary": "The valence offsets were compared with published measurements on 103 pairs, whatever face was measured, and the conduction offsets on 40, many of them derived from measured gaps. They were 0.91 and 0.93 eV off (root mean square). Half of the valence offsets were within 0.38 eV, but 19 missed by over 1 eV, and the worst by 3.9 eV. Sorted afterwards, those with a face that is said to be made neutral by a partly filled plane, or with a warning of a field, did no better than predicting no change, and those with a gap of over 6 eV were about 1.2 eV off. The work and the dipole are unchecked. About a fifth of the library was added after this comparison: most of its magnets, ordered alloys and semimetals, every crystal of over 24 atoms, and those with Pr, Nd or a noble gas.", "properties": {"valence offset": {"bar": "missed, with a mean error in a change of 0.92 eV, against a bar of 0.35 and 1.76 for predicting no change", "least_change_taken_as_resolved": "0.95 eV"}, "conduction offset": {"bar": "missed, with a mean error in a change of 0.70 eV, against a bar of 0.35 and 1.42 for predicting no change", "least_change_taken_as_resolved": "0.95 eV"}}}, "warnings": ["Only those faces of Bi₂In₄S₉ that have small cells were tried, so it may have one of lower energy.", "Nothing tests how far the two crystals would react in time, or whether this interface could be grown. Other faces, endings or oxygen contents can give very different values."], "caution": "Some of these results are doubtful; see the notes after them.", "substrate": {"formula": "Bi2In4S9", "space_group": "P2_1/m", "lattice_lengths_A": [11.127, 3.925, 16.244], "face": "(101)", "cells_in_the_ending": 1, "outer_planes_before_relaxing": "Bi, S at 1.3 Å, S₃ at 1.9 Å, InS at 2.1 Å", "on_the_relaxed_bare_face": "each element's outermost atom lies at a depth of 0.0 Å for Bi, 1.0 Å for S and 2.3 Å for In", "hse06_gap_eV": 2.3, "r2scan_rvv10_gap_without_spin_orbit_coupling_eV": 2.06, "spin_orbit_coupling_included": true, "bare_ionisation_energy_eV": 5.7, "bare_electron_affinity_eV": 3.39}, "film": {"formula": "La2O3", "space_group": "P-3m1", "lattice_lengths_A": [3.924, 3.924, 6.077], "face": "(0001)", "cells_in_the_ending": 1, "outer_planes_before_relaxing": "O, La at 0.7 Å, O at 2.1 Å", "on_the_relaxed_bare_face": "each element's outermost atom lies at a depth of 0.0 Å for O and 0.6 Å for La", "note": "The lattice lengths are the unstrained crystal's, and the bare levels the strained film's.", "hse06_gap_eV": 5.27, "r2scan_rvv10_gap_without_spin_orbit_coupling_eV": 4.18, "spin_orbit_coupling_included": true, "bare_ionisation_energy_eV": 6.38, "bare_electron_affinity_eV": 1.11}, "fit": "6 cells of La₂O₃(0001) on 1 of Bi₂In₄S₉(101), with [11-20] along [010], in 79.9 Å² and 180 atoms; the film is strained by +0.0% and −0.1% in the plane and +0.3% along its normal", "values": {"valence_offset_eV": -0.33, "conduction_offset_eV": 2.64, "work_of_separation_J_per_m2": 0.51, "shortest_distance_across_A": 2.09, "interface_dipole_eV": 0.35, "alignment": "straddling (type I), with the lower conduction edge in Bi₂In₄S₉ and the higher valence edge in Bi₂In₄S₉"}, "standard_errors": {}, "definitions": {"valence_offset_eV": "The film's valence edge less the substrate's.", "conduction_offset_eV": "The film's conduction edge less the substrate's.", "work_of_separation_J_per_m2": "The energy to part the interface into two relaxed slabs, with the film still strained.", "shortest_distance_across_A": "The shortest distance between an atom of the substrate and one of the film.", "interface_dipole_eV": "How far joining raises the film's levels against the substrate's, from where a common vacuum level puts them."}, "search": ["the learned potential PET-MAD, with D3's dispersion, relaxed 32 placings, and has a work of separation of 0.63 J/m² for this one", "Bi₂In₄S₉ ends, before relaxing and in one cell of its face, in Bi, S at 1.3 Å, S₃ at 1.9 Å, InS at 2.1 Å", "La₂O₃ ends, before relaxing and in one cell of its face, in O, La at 0.7 Å, O at 2.1 Å"], "other_endings": [], "bonding": "shortest distance across 2.09 Å (O–Bi, the film's atom first); contacts within 1.17 times their covalent radii and 0.7 Å of both atoms' shortest: O–Bi 1.3 per nm² at 2.09 Å, La–S 5.0 per nm² at 2.99–3.56 Å", "structure": {"cell_A": [[3.925, 0.0, 0.0], [0.0, 20.365, 0.0], [0.0, 0.0, 60.48]], "symbols": "Bi S S S S S In Bi In In S In S S S S S S In S In In Bi In S S S S S Bi Bi S S S S S In Bi In In S In S S S S S S In S In In Bi In S S S S S Bi Bi S S S S S In Bi In In S In S S S S S S In S In In Bi In S S S S S Bi O La O La O O La O La O O La O La O O La O La O O La O La O O La O La O O La O La O O La O La O O La O La O O La O La O O La O La O O La O La O O La O La O O La O La O O La O La O O La O La O O La O La O O La O La O", "substrate_atoms": 90, "positions_from_the_learned_potential_A": [[1.0, 9.02, 7.72], [2.97, 10.3, 8.81], [2.94, 0.69, 9.23], [2.94, 14.18, 9.32], [1.01, 7.14, 9.37], [0.97, 17.4, 9.47], [0.98, 19.78, 10.04], [0.98, 12.88, 10.64], [2.93, 16.35, 10.74], [2.96, 8.15, 10.98], [0.98, 3.59, 10.88], [2.94, 2.07, 11.53], [0.99, 9.54, 11.8], [0.98, 14.91, 12.2], [0.98, 0.34, 12.35], [2.95, 6.34, 12.69], [2.94, 12.1, 12.74], [2.94, 17.48, 13.0], [0.98, 4.58, 13.22], [2.94, 3.06, 13.97], [0.98, 18.75, 14.01], [0.98, 10.61, 14.1], [2.94, 14.17, 14.28], [2.94, 7.15, 15.13], [2.94, 9.58, 15.38], [2.94, 20.08, 15.39], [0.98, 12.78, 15.54], [0.98, 5.74, 15.68], [0.98, 17.09, 16.05], [0.98, 1.9, 16.35], [2.94, 18.33, 17.39], [2.94, 3.14, 17.69], [2.94, 14.49, 18.05], [2.94, 7.45, 18.2], [0.98, 0.15, 18.35], [0.98, 10.65, 18.35], [0.98, 13.08, 18.6], [0.98, 6.06, 19.46], [2.94, 9.62, 19.64], [2.94, 1.48, 19.73], [0.98, 17.18, 19.76], [2.94, 15.57, 20.51], [0.98, 2.76, 20.69], [0.98, 8.13, 21.02], [0.98, 13.86, 21.06], [2.94, 19.99, 21.53], [2.94, 5.36, 21.57], [2.94, 10.72, 21.89], [0.98, 18.28, 22.08], [2.94, 16.68, 22.82], [0.98, 12.01, 22.86], [0.98, 3.87, 22.95], [2.94, 7.43, 23.13], [2.94, 0.41, 23.99], [2.94, 2.84, 24.23], [2.94, 13.33, 24.24], [0.98, 6.03, 24.39], [0.98, 19.36, 24.53], [0.98, 10.35, 24.9], [0.98, 15.52, 25.2], [2.94, 11.59, 26.24], [2.94, 16.76, 26.54], [2.94, 7.75, 26.9], [2.94, 0.71, 27.05], [0.98, 13.78, 27.2], [0.98, 3.91, 27.2], [0.98, 6.34, 27.45], [0.98, 19.68, 28.31], [2.94, 2.87, 28.49], [2.94, 15.1, 28.58], [0.98, 10.43, 28.61], [2.96, 8.97, 29.33], [0.99, 16.29, 29.65], [0.95, 1.39, 29.89], [0.97, 7.22, 29.84], [2.98, 13.15, 30.38], [2.97, 18.86, 30.38], [2.64, 3.99, 30.85], [1.02, 11.41, 31.05], [2.97, 9.87, 31.71], [0.62, 5.45, 31.4], [1.13, 17.41, 31.87], [3.01, 0.5, 32.0], [3.05, 14.0, 32.72], [3.09, 16.39, 33.22], [0.24, 6.01, 33.71], [1.02, 19.52, 33.31], [1.08, 12.72, 33.51], [0.17, 2.06, 34.4], [2.1, 3.93, 34.04], [3.53, 16.61, 52.76], [1.57, 17.74, 52.13], [3.53, 18.88, 50.6], [3.53, 16.61, 49.1], [1.57, 17.74, 48.43], [3.53, 16.61, 46.66], [1.57, 17.74, 46.0], [3.53, 18.87, 44.51], [3.53, 16.61, 43.01], [1.57, 17.74, 42.35], [3.46, 16.54, 40.61], [1.5, 17.62, 39.84], [3.27, 18.39, 38.29], [3.39, 16.52, 36.7], [1.43, 17.66, 36.1], [1.57, 13.22, 52.76], [3.53, 14.34, 52.13], [1.57, 15.48, 50.6], [1.57, 13.22, 49.1], [3.53, 14.35, 48.43], [1.57, 13.22, 46.66], [3.53, 14.35, 46.0], [1.57, 15.48, 44.51], [1.57, 13.22, 43.01], [3.53, 14.35, 42.35], [1.55, 13.21, 40.59], [3.5, 14.31, 39.87], [1.44, 15.4, 38.36], [1.39, 13.19, 36.74], [3.35, 14.24, 36.15], [3.53, 9.82, 52.76], [1.57, 10.95, 52.13], [3.53, 12.09, 50.6], [3.53, 9.82, 49.1], [1.57, 10.95, 48.43], [3.53, 9.82, 46.66], [1.57, 10.95, 46.0], [3.53, 12.08, 44.51], [3.53, 9.82, 43.01], [1.57, 10.95, 42.35], [3.52, 9.83, 40.6], [1.55, 10.97, 39.9], [3.53, 12.04, 38.44], [3.45, 9.91, 36.91], [1.5, 10.92, 36.29], [1.57, 6.43, 52.76], [3.53, 7.56, 52.13], [1.57, 8.7, 50.6], [1.57, 6.43, 49.1], [3.53, 7.56, 48.43], [1.57, 6.43, 46.66], [3.53, 7.56, 46.0], [1.57, 8.69, 44.51], [1.57, 6.43, 43.01], [3.53, 7.56, 42.35], [1.62, 6.5, 40.62], [3.58, 7.6, 39.9], [1.51, 8.66, 38.43], [1.43, 6.61, 36.79], [3.41, 7.67, 36.31], [3.53, 3.03, 52.76], [1.57, 4.16, 52.13], [3.53, 5.3, 50.6], [3.53, 3.03, 49.1], [1.57, 4.17, 48.43], [3.53, 3.03, 46.66], [1.57, 4.16, 46.0], [3.53, 5.3, 44.51], [3.53, 3.03, 43.01], [1.57, 4.16, 42.35], [3.62, 3.02, 40.61], [1.65, 4.24, 39.97], [3.83, 5.3, 38.39], [3.78, 3.03, 37.16], [1.93, 4.29, 36.1], [1.57, 20.0, 52.76], [3.53, 0.77, 52.13], [1.57, 1.91, 50.6], [1.57, 20.0, 49.1], [3.53, 0.77, 48.43], [1.57, 20.0, 46.66], [3.53, 0.77, 46.0], [1.57, 1.9, 44.51], [1.57, 20.0, 43.01], [3.53, 0.77, 42.35], [1.52, 20.01, 40.41], [3.47, 0.81, 39.85], [1.8, 2.4, 38.43], [1.72, 19.78, 36.78], [3.72, 0.59, 37.29]], "relaxed_positions_A": [[1.0, 9.02, 7.72], [2.97, 10.3, 8.81], [2.94, 0.69, 9.23], [2.94, 14.18, 9.32], [1.01, 7.14, 9.37], [0.97, 17.4, 9.47], [0.98, 19.78, 10.04], [0.98, 12.88, 10.64], [2.93, 16.35, 10.74], [2.96, 8.15, 10.98], [0.98, 3.59, 10.88], [2.94, 2.07, 11.53], [0.99, 9.54, 11.8], [0.98, 14.91, 12.2], [0.98, 0.34, 12.35], [2.95, 6.34, 12.69], [2.94, 12.1, 12.74], [2.94, 17.48, 13.0], [0.98, 4.58, 13.22], [2.94, 3.06, 13.97], [0.98, 18.75, 14.01], [0.98, 10.61, 14.1], [2.94, 14.17, 14.28], [2.94, 7.15, 15.13], [2.94, 9.58, 15.38], [2.94, 20.08, 15.39], [0.98, 12.78, 15.54], [0.98, 5.74, 15.68], [0.98, 17.09, 16.05], [0.98, 1.9, 16.35], [2.94, 18.33, 17.39], [2.94, 3.14, 17.69], [2.94, 14.49, 18.05], [2.94, 7.45, 18.2], [0.98, 0.15, 18.35], [0.98, 10.65, 18.35], [0.98, 13.08, 18.6], [0.98, 6.06, 19.46], [2.94, 9.62, 19.64], [2.94, 1.48, 19.73], [0.98, 17.18, 19.76], [2.94, 15.57, 20.51], [0.98, 2.76, 20.69], [0.98, 8.13, 21.02], [0.98, 13.86, 21.06], [2.94, 19.99, 21.53], [2.94, 5.36, 21.57], [2.94, 10.72, 21.89], [0.98, 18.28, 22.08], [2.94, 16.68, 22.82], [0.98, 12.01, 22.86], [0.98, 3.87, 22.95], [2.94, 7.43, 23.13], [2.94, 0.41, 23.99], [2.94, 2.84, 24.23], [2.94, 13.33, 24.24], [0.98, 6.03, 24.39], [0.98, 19.36, 24.53], [0.98, 10.35, 24.9], [0.98, 15.52, 25.2], [2.94, 11.59, 26.24], [2.94, 16.76, 26.54], [2.94, 7.75, 26.9], [2.94, 0.71, 27.05], [0.98, 13.78, 27.2], [0.98, 3.91, 27.2], [0.98, 6.34, 27.45], [0.98, 19.68, 28.31], [2.94, 2.87, 28.49], [2.94, 15.1, 28.58], [0.98, 10.43, 28.61], [2.96, 8.96, 29.35], [0.99, 16.33, 29.59], [0.92, 1.42, 29.86], [0.96, 7.23, 29.84], [2.99, 13.18, 30.38], [2.95, 18.89, 30.38], [2.62, 4.03, 30.82], [1.03, 11.44, 31.06], [2.98, 9.89, 31.71], [0.6, 5.47, 31.43], [1.12, 17.43, 31.84], [3.03, 0.55, 32.06], [3.06, 14.01, 32.78], [3.08, 16.41, 33.18], [0.21, 6.1, 33.73], [1.02, 19.52, 33.3], [1.09, 12.7, 33.5], [0.16, 2.12, 34.3], [2.11, 3.99, 34.02], [3.56, 16.58, 52.77], [1.59, 17.71, 52.14], [3.56, 18.85, 50.6], [3.55, 16.58, 49.11], [1.59, 17.72, 48.43], [3.56, 16.58, 46.67], [1.59, 17.72, 46.01], [3.55, 18.85, 44.51], [3.55, 16.58, 43.02], [1.59, 17.71, 42.36], [3.52, 16.52, 40.6], [1.56, 17.6, 39.86], [3.46, 18.41, 38.31], [3.48, 16.5, 36.72], [1.53, 17.64, 36.12], [1.6, 13.19, 52.77], [3.55, 14.32, 52.14], [1.6, 15.46, 50.6], [1.59, 13.19, 49.11], [3.56, 14.32, 48.43], [1.59, 13.19, 46.67], [3.56, 14.32, 46.01], [1.59, 15.45, 44.51], [1.59, 13.19, 43.02], [3.55, 14.32, 42.36], [1.57, 13.18, 40.58], [3.53, 14.29, 39.88], [1.52, 15.37, 38.34], [1.48, 13.18, 36.79], [3.44, 14.23, 36.1], [3.56, 9.8, 52.77], [1.59, 10.92, 52.14], [3.56, 12.06, 50.6], [3.55, 9.79, 49.11], [1.59, 10.93, 48.43], [3.56, 9.8, 46.67], [1.59, 10.93, 46.01], [3.55, 12.06, 44.51], [3.55, 9.8, 43.02], [1.59, 10.93, 42.36], [3.55, 9.81, 40.56], [1.59, 10.95, 39.9], [3.53, 12.07, 38.42], [3.51, 9.87, 36.93], [1.55, 10.9, 36.35], [1.6, 6.4, 52.77], [3.55, 7.53, 52.14], [1.6, 8.67, 50.6], [1.59, 6.4, 49.11], [3.56, 7.53, 48.43], [1.59, 6.4, 46.67], [3.56, 7.53, 46.01], [1.59, 8.66, 44.51], [1.59, 6.4, 43.02], [3.55, 7.53, 42.36], [1.62, 6.46, 40.59], [3.58, 7.57, 39.91], [1.57, 8.64, 38.44], [1.52, 6.55, 36.89], [3.5, 7.61, 36.4], [3.56, 3.01, 52.77], [1.59, 4.14, 52.14], [3.56, 5.28, 50.6], [3.55, 3.01, 49.11], [1.59, 4.14, 48.43], [3.56, 3.01, 46.67], [1.59, 4.14, 46.01], [3.55, 5.27, 44.51], [3.55, 3.01, 43.02], [1.59, 4.14, 42.36], [3.61, 2.99, 40.6], [1.65, 4.2, 39.97], [3.74, 5.24, 38.38], [3.74, 2.98, 37.13], [1.88, 4.24, 36.08], [1.6, 19.98, 52.77], [3.55, 0.74, 52.14], [1.6, 1.88, 50.6], [1.59, 19.98, 49.11], [3.56, 0.74, 48.43], [1.59, 19.98, 46.67], [3.56, 0.74, 46.01], [1.59, 1.87, 44.51], [1.59, 19.98, 43.02], [3.55, 0.74, 42.36], [1.57, 19.99, 40.37], [3.52, 0.78, 39.85], [1.72, 2.33, 38.42], [1.63, 19.74, 36.91], [3.62, 0.61, 37.19]], "largest_force_eV_per_A": 0.077}, "notes_on_the_results": {"known_limit": "Bi₂In₄S₉'s gap here, which adds spin–orbit shifts from r²SCAN in VASP to HSE06's edges at a set of k-points, is probably wider than HSE06's own. ", "warnings": ["Alone, the slab of Bi₂In₄S₉ has states deep in its gap, as a face that isn't fully reconstructed does. Its bare levels, the dipole and the work may therefore be far from a real surface's, and so may the line-up where the crystals hardly bond.", "The joined cell has rearranged, moving an atom of S in Bi₂In₄S₉ by 2.9 Å, and another search could end elsewhere."]}, "run_times": ["structure search with the learned potential PET-MAD and D3 (180 atoms): 397 s on 16 vCPUs (AMD EPYC).", "r²SCAN+rVV10 potentials and edges of a bulk crystal in our DFT code, 2 runs (5 to 30 atoms): 6 to 28 s each on 16 vCPUs (AMD EPYC).", "HSE06 band edges of a bulk crystal in our DFT code (30 atoms): 12 s on 60 vCPUs (AMD EPYC).", "HSE06 band edges of a bulk crystal in our DFT code (5 atoms): 7 s on 16 vCPUs (AMD EPYC).", "r²SCAN+rVV10 relaxation of a slab in our DFT code, 3 runs (90 to 180 atoms): 105 to 1,888 s each on 16 vCPUs (AMD EPYC, Intel Xeon).", "r²SCAN+rVV10 single point of a slab in our DFT code (180 atoms): 218 s on 60 vCPUs (Intel Xeon).", "r²SCAN+rVV10 single point of a slab in our DFT code, 2 runs (90 atoms): 83 to 217 s each on 16 vCPUs (AMD EPYC, Intel Xeon)."]}